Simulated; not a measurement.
{"formula": "Ta3NbMo8", "space_group": "Immm", "property": "plasma frequency and Fermi velocity", "method": {"name": "r²SCAN", "program": "The DFT code and BoltzTraP2 26.3.1", "known_error": "In our tests on 28 metals, its plasma frequencies missed the measured ones by 13% in the median and were mostly too high, most of all in the magnets Fe and FeSn, at 1.7 and 2.6 times the measured."}, "notes": ["BoltzTraP2 interpolated the bands from 9708 irreducible k-points. The sums over the Fermi surface are at 300 K, without spin–orbit coupling. The plasma frequency is Drude's, unscreened. All electrons are taken to have one mean free path λ, which isn't calculated. Correlations that make electrons heavier are left out."], "values": {"plasma_frequency_eV": 6.63, "rms_fermi_velocity_1e5_m_per_s": 8.38, "resistivity_times_mean_free_path_1e-16_ohm_m2": 9.84, "lowest_plasma_frequency_eV": 6.32, "highest_plasma_frequency_eV": 6.78, "resistivity_times_mean_free_path_along_best_axis_1e-16_ohm_m2": 9.4, "resistivity_times_mean_free_path_along_worst_axis_1e-16_ohm_m2": 10.5}, "structure": {"cell": {"a": 4.516, "b": 9.013, "c": 9.626}, "sites": [["Ta", "2a", 0, 0, 0], ["Ta", "4h", 0, 0.2508, 0.5], ["Nb", "2d", 0.5, 0, 0.5], ["Mo", "4i", 0, 0, 0.3294], ["Mo", "4j", 0.5, 0, 0.1706], ["Mo", "8l", 0, 0.2501, 0.1708]], "relaxed_in": "r²SCAN", "starting_structure": "a guess, made by putting other elements into another crystal's structure, and relaxing or resizing it with learned potentials"}, "ground_state": {"method": "r²SCAN", "program": "dft", "energy_above_hull_meV_per_atom": 1, "magnetic_order": "none"}, "notes_on_the_results": {"notes": ["The plasma frequency is 6.78 eV along b, 6.77 along a and 6.32 along c, with a root mean square of 6.63. On their own k-mesh, these sums have 0.39 states per eV and atom at the Fermi level.", "The resistivity times λ is 9.40 × 10⁻¹⁶ Ω m² along a, 9.71 along b and 10.5 along c, with a harmonic mean of 9.84."]}, "run_times": {"this_property": ["r²SCAN single point with band energies, 23 runs (12 atoms, 288 k-points): from 10 s (bands at 72 k-points) to 52 s (bands at 968 k-points) on 16 vCPUs, summing to 14 min.", "BoltzTraP2, band interpolation and Boltzmann transport, 4 runs (12 atoms): from 6 s (8 bands, 72 irreducible k-points) to 20 s (9 bands, 1,319 irreducible k-points) on 4 vCPUs (AMD EPYC), summing to 49 s.", "BoltzTraP2, band interpolation and Boltzmann transport, 2 runs (12 atoms, 9 bands): 78 s (3,872 irreducible k-points) and 5.9 min (9,708 irreducible k-points) on 32 vCPUs (AMD EPYC).", "Together these used 7.7 vCPU-hours."]}}